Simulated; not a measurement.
{"interface": "coincidence interface of RuAl(110) with O-terminated α-quartz SiO2(0001)", "series": ["Clean interfaces of RuAl(110) with liners and caps", "Clean interfaces of conductors with O-terminated α-quartz SiO2(0001)"], "method": "Plane-wave PAW r²SCAN in our DFT code, at 0 K, with a smooth cutoff centred on 540 eV. The cell is a superlattice of 234 atoms and 126 Å², with no vacuum. The wire, RuAl, has its own lattice, and its partner is strained to fit. The atoms and the period were relaxed with 3×2 k-points in the plane and 0.25 eV of Gaussian smearing. The works are from single points with 5×3 k-points and 0.2 eV, extrapolated to no smearing, each with a search for lower electronic states, magnetic ones included. The superlattice's k-points are staggered along z on purpose, for which our DFT code can warn of an asymmetric mesh. A parted cell has 13 Å of vacuum and a dipole correction, and was shaken and relaxed, with the atoms at the superlattice's second interface held. No reconstruction of a bare face was searched for. r²SCAN+rVV10, PBEsol and RPBE are single points on those structures, scaled to their own volumes of RuAl.", "search": "The learned potentials PET-MAD-XS and PET-MAD proposed forms of a slab, in three independent searches. They made 128 relaxations and 192 short anneals, over translations of one crystal and over the number of RuAl formula units at the interface. DFT's low forms then had 24 anneals of 20 ps on another learned potential. The first three searches were then repeated from new seeds, and DFT's low forms had 80 more anneals, of 40 ps. The orientation and the partner's termination were chosen, and not searched. The interface was kept sharp, so mixing and reaction weren't tried. The wire's termination was chosen too, and it kept its formula, though a real interface may be richer in one of its elements. r²SCAN relaxed 55 of the forms. The lowest (on the finer mesh, where several were close), or a more symmetric one within 0.03 eV of it, was closed into the superlattice, whose second interface is as cut. That was relaxed again when shaken, and with the wire's unlike atoms exchanged as the potential proposed. That led to a lower form three times, and the last is given.", "known_errors": "On the same structures of nine interfaces with small repeats and no magnetic metal, two of them with compound wires, VASP's r²SCAN (with rVV10 for one), on other k-points, gave works of separation within 0.05 J/m², and within 1.4%, of our DFT code's. In 12 interfaces with elemental wires that were drawn at random, and in five on SiO2, further anneals of twice the length, from another seed, found no form over 0.05 eV lower. No conductor's thickness was tested. A real liner is often amorphous, off its formula, oxidised or mixed with the wire, and a small cell has no widely spaced misfit dislocations.", "lab_check": "This sort missed its lab check, of works of adhesion. Differences between pairs were off by 1.35 J/m², or 143% of their measured size. Ours was the weakest of the one to three interfaces that we calculated for a pair. Those are at 0 K, and their bare faces can be far more reactive than real ones, while most measurements were made hot.", "doubts": ["Some of these results are doubtful; see the notes after them."], "works": {"about": "The work of adhesion parts the two materials, and leaves a perfect face of RuAl, for which any atoms come from or go to its bulk. Where the interface had moved the partner's atoms far, its face was also relaxed as cut, and the lower one counts. The work of separation leaves each face with the atoms that it had at the interface, in the nearest minimum, which needn't be their lowest. The last work parts the wire itself, and leaves its 12 nearest atoms in the cell on the partner, in the nearest minimum.", "work_of_adhesion_J_m2": {"r²SCAN": 5.44, "r²SCAN+rVV10": 5.79, "PBEsol": 5.27, "RPBE": 4.41}, "work_of_separation_J_m2": {"r²SCAN": 6.27, "r²SCAN+rVV10": 6.59, "PBEsol": 5.96, "RPBE": 5.16}, "work_of_parting_within_the_wire_J_m2": {"r²SCAN": 3.55, "r²SCAN+rVV10": 3.96, "PBEsol": 3.72, "RPBE": 2.92}, "bonds_that_the_partners_bare_face_formed_in_r²SCAN_A": {"O-O": [1.45, 1.61, 1.61, 1.62, 1.62]}, "weaker_cut_by_the_works_of_separation_and_of_parting": {"within the wire": ["r²SCAN", "r²SCAN+rVV10", "PBEsol", "RPBE"]}}, "r²SCAN": {"surface_cells_of_wire_and_partner": [10, 6], "angle_between_their_shortest_lattice_vectors_deg": 0.0, "wire_strain_percent": 0, "partner_principal_strains_percent": [1.1, -1.0], "wire_thickness_A": 13.8, "partner_thickness_A": 10.7, "wire_atoms_in_a_full_layer": 20, "wire_atoms_added_at_the_interface": 12, "wires_outer_layers": [{"atoms": 12, "spacing_from_the_partners_first_layer_A": 1.12}], "pairs_across_the_interface": {"Al-O": {"shortest_A": 1.73, "within_2.24_A": {"pairs_per_nm2": 15.1, "mean_A": 1.89}}, "Al-Si": {"shortest_A": 2.64, "within_2.78_A": {"pairs_per_nm2": 0.8, "mean_A": 2.64}}, "Ru-O": {"shortest_A": 2.17, "within_2.54_A": {"pairs_per_nm2": 1.6, "mean_A": 2.18}}, "Ru-Si": {"shortest_A": 3.04, "within_3.08_A": {"pairs_per_nm2": 0.8, "mean_A": 3.04}}}, "layers": {"the wire's first layer": {"Al": {"atoms": 10, "bader_charge_e": 2.11, "hirshfeld_moment_muB": 0.0, "range_of_heights_A": 0.46}, "Ru": {"atoms": 2, "bader_charge_e": -1.24, "hirshfeld_moment_muB": 0.15, "mean_size_of_those_moments_muB": 0.35, "range_of_heights_A": 0.01}}, "the partner's first layer": {"O": {"atoms": 6, "bader_charge_e": -1.7, "hirshfeld_moment_muB": 0.0, "range_of_heights_A": 0.43}}, "the wire's middle": {"Al": {"atoms": 10, "bader_charge_e": 2.1, "hirshfeld_moment_muB": 0.0}, "Ru": {"atoms": 10, "bader_charge_e": -2.14, "hirshfeld_moment_muB": 0.0}}, "the partner's middle": {"O": {"atoms": 24, "bader_charge_e": -1.68, "hirshfeld_moment_muB": 0.0}, "Si": {"atoms": 7, "bader_charge_e": 3.37, "hirshfeld_moment_muB": 0.0}}}, "work_functions_of_the_bare_faces_eV": {"wire": 4.76}, "sum_of_the_sizes_of_the_atoms_moments_muB": {"joined": 6.4, "parted between the materials": 7.8, "parted within the wire": 10.4}, "with_more_or_fewer_of_the_wires_atoms": {"about": "These are on the relaxations' mesh, with atoms taken from or given to bulk RuAl. The search's slabs have only about 8 Å of the wire, with a free face, and could slide and rebuild. They're from before the exchanges, which were tried only on the chosen form. Their silica's far side is bare and held as cut. "}}, "structure": {"about": "The superlattice's repeat, relaxed in r²SCAN, in Å. The interface is at z = 12.25, with the wire below it, and x is the wire's [001].", "cell": [[0.0, -8.436, 0.0], [14.914, 0.0, 0.0], [-0.48, -0.466, 24.499]], "atoms": ["Ru 2.668 -6.625 1.057", "Ru 8.670 -6.713 1.104", "Ru 11.670 -2.519 1.112", "Ru 5.668 -2.476 1.140", "Ru 14.574 -2.426 1.146", "Al 4.175 -0.383 1.158", "Al 7.145 -4.591 1.163", "Ru 2.697 -2.505 1.180", "Ru 8.611 -2.468 1.180", "Ru 5.652 -6.705 1.181", "Ru 11.579 -6.675 1.185", "Ru 14.668 -6.728 1.195", "Al 10.153 -0.376 1.199", "Al 10.072 -4.566 1.248", "Al 7.135 -0.365 1.257", "Al 1.261 -0.371 1.260", "Al 13.054 -0.330 1.277", "Al 13.171 -4.610 1.293", "Al 4.274 -4.560 1.314", "Al 1.101 -4.540 1.323", "Al 10.162 -2.487 3.267", "Al 7.180 -6.714 3.284", "Ru 8.621 -4.575 3.294", "Al 13.125 -6.704 3.294", "Al 10.099 -6.688 3.302", "Al 4.157 -6.692 3.305", "Ru 14.622 -0.372 3.305", "Al 7.123 -2.466 3.306", "Al 13.115 -2.476 3.307", "Ru 5.648 -0.365 3.309", "Ru 2.708 -0.381 3.311", "Ru 11.608 -0.365 3.313", "Al 1.187 -2.478 3.314", "Al 1.224 -6.704 3.315", "Ru 11.624 -4.596 3.316", "Al 4.193 -2.492 3.317", "Ru 8.655 -0.380 3.322", "Ru 5.694 -4.606 3.345", "Ru 2.684 -4.589 3.346", "Ru 14.612 -4.593 3.376", "Al 13.136 -0.361 5.388", "Al 10.124 -4.581 5.390", "Ru 11.623 -6.693 5.392", "Ru 8.655 -2.471 5.395", "Al 1.161 -0.382 5.401", "Ru 11.634 -2.469 5.403", "Al 4.214 -0.372 5.418", "Al 7.126 -0.366 5.418", "Ru 14.628 -6.695 5.421", "Ru 8.645 -6.693 5.427", "Al 10.147 -0.360 5.428", "Ru 14.605 -2.483 5.431", "Al 4.145 -4.596 5.432", "Al 7.196 -4.584 5.433", "Al 13.094 -4.587 5.437", "Ru 5.670 -6.678 5.447", "Ru 2.676 -6.732 5.459", "Ru 5.665 -2.504 5.460", "Ru 2.691 -2.466 5.465", "Al 1.238 -4.586 5.465", "Al 13.111 -6.672 7.462", "Al 10.156 -2.446 7.470", "Al 7.188 -2.444 7.485", "Ru 11.704 -0.355 7.493", "Ru 8.640 -0.345 7.506", "Ru 11.568 -4.565 7.508", "Ru 14.612 -4.587 7.511", "Al 1.155 -2.516 7.522", "Al 4.140 -6.709 7.524", "Al 7.171 -6.720 7.534", "Al 10.174 -6.684 7.534", "Ru 2.641 -0.389 7.549", "Al 4.178 -2.497 7.554", "Al 1.188 -6.671 7.564", "Al 13.119 -2.469 7.565", "Ru 14.644 -0.365 7.581", "Ru 8.629 -4.593 7.586", "Ru 5.706 -4.601 7.588", "Ru 5.587 -0.367 7.647", "Ru 2.765 -4.609 7.704", "Al 10.211 -0.233 9.427", "Al 13.068 -4.465 9.453", "Ru 8.699 -2.474 9.596", "Ru 5.612 -6.773 9.608", "Ru 5.750 -2.403 9.610", "Al 0.987 -4.608 9.624", "Al 7.357 -0.335 9.667", "Ru 14.528 -6.714 9.670", "Ru 2.597 -2.591 9.676", "Al 13.128 -0.423 9.677", "Ru 1.303 -0.400 9.682", "Al 10.172 -4.594 9.687", "Ru 7.089 -4.538 9.691", "Ru 8.699 -6.642 9.714", "Ru 3.888 -0.380 9.741", "Ru 11.783 -6.644 9.760", "Ru 11.524 -2.407 9.764", "Ru 14.624 -2.474 9.791", "Ru 4.529 -4.557 9.847", "Ru 2.644 -6.652 9.848", "Ru 5.628 -0.541 11.465", "Ru 2.704 -4.842 11.471", "Al 7.109 -6.558 11.517", "Al 10.035 -1.706 11.607", "Al 4.102 -2.505 11.630", "Al 10.256 -6.861 11.708", "Al 13.434 -5.850 11.727", "Al 12.955 -2.772 11.728", "Al 7.317 -2.484 11.754", "Al 0.843 -7.337 11.775", "Al 1.309 -2.166 11.930", "Al 4.424 -6.608 11.978", "O 10.261 -8.465 12.651", "O 12.656 -4.448 12.654", "O 0.441 -0.420 12.799", "O 7.288 -3.865 12.811", "O 1.383 -3.811 12.854", "O 8.624 -1.735 12.881", "O 5.999 -6.039 12.898", "O 2.938 -1.792 12.937", "O -0.009 -6.067 12.964", "O 10.377 -5.769 13.066", "O 4.463 -8.051 13.077", "O 13.108 -1.789 13.147", "Si 11.445 -4.818 13.750", "Si 9.196 -0.523 13.809", "Si 6.510 -4.785 13.823", "Si 14.095 -0.760 13.838", "Si 0.845 -4.958 13.868", "Si 3.660 -0.717 13.941", "O 8.108 -7.876 14.299", "O 10.735 -3.478 14.313", "O 13.237 -7.905 14.344", "O 5.266 -4.027 14.544", "O 1.983 -5.766 14.721", "O 2.551 -8.350 14.795", "O -0.068 -4.122 14.909", "O 4.679 -1.488 14.944", "O 7.473 -5.409 14.973", "O 12.189 -5.558 14.979", "O 9.940 -1.123 15.106", "O -0.125 -1.434 15.136", "Si 12.802 -6.922 15.562", "Si 7.834 -6.862 15.564", "Si 10.433 -2.579 15.627", "Si 2.566 -6.975 15.646", "Si 5.236 -2.832 15.647", "Si 0.253 -2.828 15.831", "O 4.077 -6.682 16.152", "O 1.820 -2.771 16.212", "O 6.736 -2.602 16.213", "O 14.121 -6.551 16.404", "O 9.189 -6.749 16.423", "O 11.811 -2.394 16.441", "O 6.606 -7.403 16.467", "O 11.712 -7.571 16.565", "O 9.284 -3.214 16.578", "O 4.285 -3.271 16.876", "O 1.655 -7.231 16.950", "O 14.306 -3.001 17.176", "Si 5.206 -7.121 17.242", "Si 7.849 -3.025 17.320", "Si 10.354 -7.294 17.397", "Si 2.806 -3.016 17.467", "Si 0.185 -7.052 17.573", "Si 12.771 -2.892 17.633", "O 4.795 -8.486 18.018", "O 9.921 -8.685 18.077", "O 7.444 -4.394 18.084", "O 12.313 -4.350 18.123", "O 14.544 -8.440 18.180", "O 2.304 -4.319 18.277", "O 5.352 -5.923 18.316", "O 7.922 -1.856 18.436", "O 2.814 -1.733 18.449", "O 10.573 -6.217 18.586", "O 0.245 -5.943 18.743", "O 12.722 -1.827 18.849", "Si 6.346 -4.956 19.148", "Si 3.817 -0.672 19.156", "Si 8.887 -0.806 19.185", "Si 11.373 -4.997 19.253", "Si 13.685 -0.651 19.380", "Si 1.273 -4.877 19.385", "O 2.952 -7.907 19.790", "O 8.023 -8.041 19.813", "O 5.568 -3.719 19.822", "O 10.382 -3.882 19.836", "O 0.391 -3.677 19.999", "O 12.738 -7.987 20.069", "O 4.615 -1.405 20.350", "O 7.000 -5.778 20.362", "O 9.699 -1.466 20.397", "O 12.300 -5.478 20.497", "O -0.208 -1.192 20.503", "O 2.088 -5.569 20.580", "Si 7.710 -7.050 21.048", "Si 10.230 -2.833 21.059", "Si 5.177 -2.751 21.062", "Si 2.670 -6.988 21.085", "Si 0.288 -2.570 21.150", "Si 12.627 -6.872 21.209", "O 8.974 -6.502 21.897", "O 11.561 -2.476 21.913", "O 3.970 -6.703 22.004", "O 1.572 -7.722 22.037", "O 4.128 -3.531 22.041", "O 6.380 -2.326 22.073", "O 1.593 -2.429 22.081", "O 9.164 -3.427 22.131", "O 6.807 -7.826 22.187", "O 13.909 -6.810 22.215", "O 11.469 -7.268 22.319", "O 14.148 -3.049 22.341", "Al 12.558 -3.018 23.339", "Al 9.743 -7.264 23.378", "Al 0.519 -7.182 23.397", "Ru 4.870 -5.053 23.498", "Ru 8.365 -5.073 23.513", "Ru 5.429 -0.894 23.556", "Ru 2.058 -0.825 23.581", "Ru 11.221 -0.863 23.608", "Al 3.663 -2.775 23.627", "Al 6.680 -3.209 23.639", "Al 3.821 -7.447 23.643", "Ru 8.076 -0.753 23.672", "Al 0.785 -3.080 23.680", "Ru 14.113 -5.048 23.709", "Al 6.609 -6.881 23.715", "Al 9.577 -2.790 23.759", "Ru 11.171 -5.087 23.796", "Ru 14.091 -0.951 23.801", "Al 12.678 -7.209 23.808", "Ru 2.191 -5.198 23.884"]}, "notes_on_the_results": {"doubts": ["The searches didn't all end on one form, so a lower one may have been missed.", "Every layer of the partner has left its own lattice, by 0.17 Å or more, so the values are for that distorted crystal.", "The bare, oxygen-rich face pairs its oxygens in ways that differ from case to case, and the lowest wasn't searched for, so its works may be high.", "The superlattice has an electronic state 0.10 eV below the one in which it was relaxed. The works take that state, with no new relaxation.", "For the superlattice our DFT code warned of lost_moment (in PBEsol and RPBE).", "For the parted cell our DFT code warned of lost_moment (in PBEsol and RPBE).", "For the cell that is parted in the wire our DFT code warned of lost_moment (in PBEsol and RPBE) and unconfirmed_state (in PBEsol and RPBE).", "For the parted cell with a perfect face our DFT code warned of lost_moment (in PBEsol and RPBE)."]}, "run_times": ["search for the interface's forms with the learned potentials PET-MAD-XS and PET-MAD, 6 runs (182 atoms): 1,150 to 3,832 s each on 16 vCPUs (AMD EPYC, Intel Xeon).", "r²SCAN relaxation of a bulk crystal, in our DFT code, 2 runs (2 to 9 atoms): 7 to 9 s each on 8 vCPUs (AMD EPYC).", "r²SCAN relaxation, in our DFT code, 48 runs (180 to 234 atoms): 11 to 44 s each on one H200.", "anneals by molecular dynamics, and relaxations with a learned potential, and not DFT, 16 runs (180 to 196 atoms): 400 to 871 s each on one shared H100.", "r²SCAN relaxation, in our DFT code, 65 runs (180 to 234 atoms): 12 to 103 s each on one H100.", "r²SCAN single point, in our DFT code, 5 runs (194 to 222 atoms): 15 to 314 s each on one H200.", "search for the second interface's translation with the learned potential PET-MAD (234 atoms): 436 s on 8 vCPUs (AMD EPYC).", "search for rearranged first layers with the learned potential PET-MAD, 4 runs (234 atoms): 359 to 1,236 s each on 16 vCPUs (AMD EPYC).", "search for exchanges of unlike atoms with the learned potential PET-MAD, 4 runs (234 atoms): 245 to 957 s each on 16 vCPUs (AMD EPYC, Intel Xeon).", "r²SCAN single point, in our DFT code, 34 runs (222 to 234 atoms): 12 to 486 s each on one H100.", "r²SCAN+rVV10 relaxation of a bulk crystal, in our DFT code (2 atoms): 12 s on 8 vCPUs (AMD EPYC).", "r²SCAN+rVV10 single point, in our DFT code, 5 runs (222 to 234 atoms): 165 to 320 s each on one H100.", "PBEsol relaxation of a bulk crystal, in our DFT code (2 atoms): 9 s on 8 vCPUs (AMD EPYC).", "PBEsol single point, in our DFT code, 7 runs (222 to 234 atoms): 32 to 75 s each on one H100.", "RPBE relaxation of a bulk crystal, in our DFT code (2 atoms): 13 s on 8 vCPUs (AMD EPYC).", "RPBE single point, in our DFT code, 5 runs (222 to 234 atoms): 57 to 101 s each on one H100.", "r²SCAN+rVV10 single point, in our DFT code, 2 runs (222 atoms): 166 to 372 s each on one H200.", "RPBE single point, in our DFT code, 2 runs (222 atoms): 45 to 99 s each on one H200."]}